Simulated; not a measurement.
{"series": "Adsorption of single atoms on Ge(100)-(2×1), with one OH and one H on each dimer, and every OH on the same side of the row", "what_changes": "the element", "about": "These values are gathered from the members' own records, and the series may have further members that aren't given here. A pair of members is compared in the methods that have both. The methods disagree on it if two put it in opposite orders, each by more than any stated margin, and it's otherwise too close to tell if one is within that margin. Signs are counted likewise. A percentage is null where the mean size is within the margin. Agreement between methods doesn't show that they're right.", "quantities": [{"quantity": "adsorption energy, in eV", "methods_and_checks": ["Plane-wave PAW DFT, with one adsorbate in a periodic slab's cell. A learned potential proposed the poses, r²SCAN+rVV10 relaxed the best, and the other functionals took its lowest structure, which they relaxed again on metals and left as it was elsewhere, so another form may be lower in them. Each value is for the lowest structure found in which the adsorbate stays whole, counted from the clean slab and the free adsorbate, and is negative for binding. A member that reacted in every start, or in effect in its lowest structure, is missing. Reactions weren't searched for and no barrier was calculated, so a member with no remark on a lower product may be only metastable too. Members can also differ in their cell, as each one's coverage shows, and unlike surfaces in their slab's thickness and in how fully they're ended."], "members": [{"member": "H", "note": "0.8 per nm²; H bonded to the surface's Ge at 1.53 Å, with 1 Ge–Ge bond of the slab opened; the search also met a lower product of a reaction, at -1.89 eV in r²SCAN+rVV10; its class is unchecked against measurements", "r²SCAN+rVV10": -1.5, "rev-vdW-DF2": -1.61, "RPBE-D3": -1.53, "HSE06-D3": -1.4, "ωB97M-V": -1.51}, {"member": "N", "note": "0.8 per nm²; N bonded to the surface's Ge at 1.80 Å, with 1 Ge–Ge bond of the slab opened, reaching below the outermost atoms; the search also met a lower product of a reaction, at -3.88 eV in r²SCAN+rVV10; its class is unchecked against measurements; its own record has a doubt", "r²SCAN+rVV10": -3.48, "rev-vdW-DF2": -3.8, "RPBE-D3": -3.61, "HSE06-D3": -3.38}, {"member": "O", "note": "0.8 per nm²; O bonded to the surface's Ge at 1.79 Å, with 1 Ge–Ge bond of the slab opened, reaching below the outermost atoms; its class is unchecked against measurements", "r²SCAN+rVV10": -5.56, "rev-vdW-DF2": -5.66, "RPBE-D3": -5.28, "HSE06-D3": -5.33, "ωB97M-V": -5.54}, {"member": "F", "note": "0.8 per nm²; F bonded to the surface's Ge at 1.80 Å, hydrogen-bonded, with 1 Ge–Ge bond of the slab opened, reaching below the outermost atoms; its class is unchecked against measurements", "r²SCAN+rVV10": -3.4, "rev-vdW-DF2": -3.59, "RPBE-D3": -3.33, "HSE06-D3": -3.17, "ωB97M-V": -3.3}, {"member": "Cl", "note": "0.8 per nm²; Cl partly bonded to the surface's Ge at 2.88 Å, hydrogen-bonded, reaching below the outermost atoms; this state may have a partly filled band, so its energy may depend more than usual on the coverage; its class is unchecked against measurements; its own record has a doubt", "r²SCAN+rVV10": -2.07, "rev-vdW-DF2": -2.29, "RPBE-D3": -2.11, "HSE06-D3": -1.79}], "agreement": {"margin": 0.05, "all methods": {"on_each_member's_sign": {"agree": 5, "disagree": 0}, "on_each_pair's_order": {"agree": 10, "disagree": 0}}, "rev-vdW-DF2 against r²SCAN+rVV10": {"on_each_member's_sign": {"agree": 5, "disagree": 0}, "on_each_pair's_order": {"agree": 10, "disagree": 0}, "mean_difference": -0.188, "mean_absolute_difference_as_percent_of_the_mean_size": 5.9, "mean_absolute_difference_in_changes_between_members_as_percent_of_their_mean_size": 5.8}, "RPBE-D3 against r²SCAN+rVV10": {"on_each_member's_sign": {"agree": 5, "disagree": 0}, "on_each_pair's_order": {"agree": 10, "disagree": 0}, "mean_difference": 0.03, "mean_absolute_difference_as_percent_of_the_mean_size": 3.4, "mean_absolute_difference_in_changes_between_members_as_percent_of_their_mean_size": 9.8}, "HSE06-D3 against r²SCAN+rVV10": {"on_each_member's_sign": {"agree": 5, "disagree": 0}, "on_each_pair's_order": {"agree": 10, "disagree": 0}, "mean_difference": 0.188, "mean_absolute_difference_as_percent_of_the_mean_size": 5.9, "mean_absolute_difference_in_changes_between_members_as_percent_of_their_mean_size": 5.1}, "ωB97M-V against r²SCAN+rVV10": {"on_each_member's_sign": {"agree": 3, "disagree": 0}, "on_each_pair's_order": {"agree": 3, "disagree": 0}, "mean_difference": 0.0367, "mean_absolute_difference_as_percent_of_the_mean_size": 1.2, "mean_absolute_difference_in_changes_between_members_as_percent_of_their_mean_size": 2.7}}}]}